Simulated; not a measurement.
{"subject": "Diffusion of S in place of Si, with one Si vacancy, along the (011) twin boundary of NiSi (MnP type)", "series": ["Vacancies, alone or with a guest, diffusing along the (011) twin boundary of NiSi (MnP type), in which the moving element changes", "Diffusion of S in place of Si, with one Si vacancy, along grain boundaries of NiSi (MnP type), in which the boundary changes"], "method": "Plane-wave PAW r²SCAN, at a cutoff of 480 eV, with no spin–orbit coupling, zero-point energy, tunnelling or entropy. The periodic cell has 160 sites and one defect, 8.3 Å from its images. Its size is fixed, as are the atoms at its second boundary, 14.4 Å away. The perfect crystal's cell has 96 sites, and meshes that are about as dense. A learned potential proposed the defect's forms and the hops between them, some of several atoms at once, within about 4.5 Å of the boundary. An optimiser of ours then relaxed on r²SCAN's forces the forms that might be lowest, and the forms and saddles of the lowest routes, aiming at 0.03 eV/Å, on 6 k-points and with a Gaussian smearing of 0.25 eV. Those runs had no spin. It passed by those of the host's hops that the potential, corrected by the case's DFT results, put about 0.3 eV or more under their route's top. For some lesser hop it found only a path that stays under the route's top, and no saddle. Hops in which atoms pass from site to site in a ring round the cell, or that take an antisite about half its width from the rest of the defect, were left out. Each relaxed hop was traced from end to end, in steps that move no atom by more than about 1 Å, so a short one may have no points but its ends and its top. No frequencies were calculated. Each energy is a single point on 31 k-points, with a search for lower electronic states, extrapolated from a smearing of 0.15 eV. There the program solves a few k-points and interpolates to the rest, and the search's trials take a coarser mesh. The other methods are such single points on r²SCAN's deciding structures, on 31 k-points, scaled to their own volume of NiSi: PBEsol (360 eV, lengths × 0.9978) and RPBE (360 eV, lengths × 1.0162). Lengths, charges and moments are r²SCAN's. A route is a chain of hops that carries S on without end, at least partly along the named direction, and its migration barrier is its highest point over that defect's lowest form. A guest and its vacancy or extra atom travel together, within about half the cell's width, so routes on which they part are left out. Of the host's atoms only Si was sent from site to site, so forms and routes with antisites weren't sought, though any that turned up count. They could raise or lower the barrier. Each migration barrier counts from the lowest state in its own cell, so where the boundary binds the mover it can have a higher one than the crystal and still carry more.", "known_errors": "In random cases without a gap, a second search, twice as hard and on another potential, changed the easiest direction's value by 0.03 eV on average (2% of the mean value), and by over 0.1 eV in 4 of 32, and the other direction's by 0.02 eV on average (1% of the mean value), and by over 0.1 eV in 3 of 32. In tests, mostly of metals' grain boundaries, a new search in a cell of about twice the area changed the easiest direction's value by 0.15 eV on average (8% of the mean value), and by over 0.1 eV in 7 of 12, and the other direction's by 0.13 eV on average (6% of the mean value), and by over 0.1 eV in 3 of 11. One ordered boundary or interface at 0 K isn't a real one, which is more disordered and has many routes. ", "lab_check": "Too few measurements could be compared to pass or fail our migration barriers in conducting compounds. The mean error of r²SCAN was 1.56 eV for 3 loosely measured activation energies of guests in films of TiN (205% of their size, with all of ours too high). Such measurements disagree widely, and a film may have open gaps between its grains.", "clean_boundary": {"method": "r²SCAN", "crystal": "MnP type", "disorientation_deg": 62.13, "energy_J_m2": 0.279, "excess_volume_A": 0.04, "work_of_separation_J_m2": 3.16, "roomiest_hole_radius_A": 1.95, "roomiest_hole_radius_in_the_bulk_A": 1.93, "repeat_in_coincidence_cells": 1, "found_by": "A search of 854 trials on interatomic potentials, ranked by the learned PET-MAD, varied the grains' slide, the boundary's number of atoms and its repeat, at the crystal's composition. r²SCAN relaxed the lowest candidates, and this is the lowest of those that ended soundly, or the simplest that ties with it."}, "in_the_perfect_crystal": [{"defect": "S in place of Si, with one Si vacancy", "searched": {"PET-MAD": {"starts": 53, "forms": 25, "paths": 126}, "r²SCAN": {"forms": 3, "paths": 2, "further_tops_looked_at": 4}}, "forms": [{"form": "A", "S": {"neighbours_A": {"Ni": [2.22, 2.23, 2.25, 2.34, 2.4, 2.48], "Si": [2.67]}, "next_atom_beyond_those_A": 3.19, "Voronoi_volume_A3": 13.1, "from_the_nearest_Si_site_A": 0.14, "Bader_charge_e": -0.64}, "emptiest_Si_site_before_it_was_emptied": {"neighbours_A": {"Ni": [2.26, 2.31, 2.31, 2.36, 2.39, 2.39], "Si": [2.65, 2.65]}, "next_atom_beyond_those_A": 3.16, "Voronoi_volume_A3": 12.3}, "nearest_atom_to_that_site_now_A": 2.26, "S_to_that_A": 2.53, "over_the_lowest_form_eV": {"r²SCAN": 0.0}}, {"form": "B", "S": {"neighbours_A": {"Ni": [2.19, 2.27, 2.31, 2.31, 2.37, 2.37]}, "next_atom_beyond_those_A": 2.76, "Voronoi_volume_A3": 12.3, "from_the_nearest_Si_site_A": 0.09, "Bader_charge_e": -0.63}, "emptiest_Si_site_before_it_was_emptied": {"neighbours_A": {"Ni": [2.26, 2.31, 2.31, 2.36, 2.39, 2.39], "Si": [2.65, 2.65]}, "next_atom_beyond_those_A": 3.16, "Voronoi_volume_A3": 12.3}, "nearest_atom_to_that_site_now_A": 2.3, "S_to_that_A": 4.47, "over_the_lowest_form_eV": {"r²SCAN": 0.34}}], "main_hops": [{"hop": 1, "between_forms": ["A", "A"], "atoms_that_move_A": [["S", 2.41]], "S_at_the_top": {"neighbours_A": {"Ni": [2.09, 2.13]}, "next_atom_beyond_those_A": 2.4, "Voronoi_volume_A3": 14.6, "Bader_charge_e": -0.7}, "top_over_its_two_ends_eV": {"r²SCAN": [1.22, 1.22]}, "top_over_the_lowest_form_eV": {"r²SCAN": 1.22}}, {"hop": 2, "between_forms": ["A", "B"], "atoms_that_move_A": [["Si", 3.17]], "Si_at_the_top": {"neighbours_A": {"Ni": [2.17, 2.17, 2.18, 2.33], "Si": [2.31, 2.52]}, "next_atom_beyond_those_A": 2.87, "Voronoi_volume_A3": 13.1, "Bader_charge_e": 0.48}, "top_over_its_two_ends_eV": {"r²SCAN": [1.47, 1.13]}, "top_over_the_lowest_form_eV": {"r²SCAN": 1.47}}], "lowest_route_in_any_direction": {"hops_in_a_repeat": 6, "repeat_A": 3.35, "highest_hop": 2, "migration_barrier_eV": {"r²SCAN": 1.47, "PBEsol": 1.56, "RPBE": 1.37}}}], "at_the_boundary": [{"defect": "S in place of Si, with one Si vacancy", "searched": {"PET-MAD": {"starts": 89, "forms": 129, "paths": 1352}, "r²SCAN": {"forms": 47, "paths": 40, "further_tops_looked_at": 28}}, "forms": [{"form": "A", "S": {"height_A": 2.22, "neighbours_A": {"Ni": [2.19, 2.2, 2.25, 2.26, 2.34], "Si": [2.61]}, "next_atom_beyond_those_A": 3.05, "Voronoi_volume_A3": 13.4, "from_the_nearest_Si_site_A": 0.33, "Bader_charge_e": -0.66}, "emptiest_Si_site_before_it_was_emptied": {"height_A": 3.84, "neighbours_A": {"Ni": [2.26, 2.29, 2.31, 2.36, 2.38, 2.38], "Si": [2.65, 2.69]}, "next_atom_beyond_those_A": 3.14, "Voronoi_volume_A3": 12.4}, "nearest_atom_to_that_site_now_A": 2.28, "S_to_that_A": 2.36, "over_the_lowest_form_eV": {"r²SCAN": 0.0}}, {"form": "B", "S": {"height_A": 0.99, "neighbours_A": {"Ni": [2.26, 2.28, 2.3, 2.32, 2.33, 2.37], "Si": [2.64]}, "next_atom_beyond_those_A": 3.2, "Voronoi_volume_A3": 12.8, "from_the_nearest_Si_site_A": 0.04, "Bader_charge_e": -0.66}, "emptiest_Si_site_before_it_was_emptied": {"height_A": 1.96, "neighbours_A": {"Ni": [2.22, 2.24, 2.3, 2.34, 2.38, 2.52], "Si": [2.61, 2.69]}, "next_atom_beyond_those_A": 3.15, "Voronoi_volume_A3": 12.2}, "nearest_atom_to_that_site_now_A": 2.1, "S_to_that_A": 2.6, "over_the_lowest_form_eV": {"r²SCAN": 0.0}}, {"form": "C", "S": {"height_A": 2.01, "neighbours_A": {"Ni": [2.22, 2.23, 2.24, 2.37, 2.41, 2.42], "Si": [2.66]}, "next_atom_beyond_those_A": 3.19, "Voronoi_volume_A3": 12.9, "from_the_nearest_Si_site_A": 0.63, "Bader_charge_e": -0.64}, "emptiest_Si_site_before_it_was_emptied": {"height_A": 3.84, "neighbours_A": {"Ni": [2.26, 2.29, 2.31, 2.36, 2.38, 2.38], "Si": [2.65, 2.69]}, "next_atom_beyond_those_A": 3.14, "Voronoi_volume_A3": 12.4}, "nearest_atom_to_that_site_now_A": 1.84, "S_to_that_A": 3.16, "over_the_lowest_form_eV": {"r²SCAN": 0.03}}, {"form": "D", "S": {"height_A": 3.73, "neighbours_A": {"Ni": [2.22, 2.23, 2.24, 2.37, 2.42, 2.43], "Si": [2.67]}, "next_atom_beyond_those_A": 3.22, "Voronoi_volume_A3": 13.0, "from_the_nearest_Si_site_A": 0.12, "Bader_charge_e": -0.64}, "emptiest_Si_site_before_it_was_emptied": {"height_A": 1.96, "neighbours_A": {"Ni": [2.22, 2.24, 2.3, 2.34, 2.38, 2.52], "Si": [2.61, 2.69]}, "next_atom_beyond_those_A": 3.15, "Voronoi_volume_A3": 12.2}, "nearest_atom_to_that_site_now_A": 2.14, "S_to_that_A": 2.61, "over_the_lowest_form_eV": {"r²SCAN": 0.06}}, {"form": "E", "S": {"height_A": 2.01, "neighbours_A": {"Ni": [2.19, 2.22, 2.25, 2.29, 2.37, 2.78], "Si": [2.58]}, "next_atom_beyond_those_A": 3.26, "Voronoi_volume_A3": 13.2, "from_the_nearest_Si_site_A": 0.14, "Bader_charge_e": -0.66}, "emptiest_Si_site_before_it_was_emptied": {"height_A": 0.95, "neighbours_A": {"Ni": [2.31, 2.32, 2.33, 2.34, 2.36, 2.38], "Si": [2.59, 2.61]}, "next_atom_beyond_those_A": 3.15, "Voronoi_volume_A3": 12.4}, "nearest_atom_to_that_site_now_A": 2.27, "S_to_that_A": 2.52, "over_the_lowest_form_eV": {"r²SCAN": 0.17}}, {"form": "F", "S": {"height_A": 3.76, "neighbours_A": {"Ni": [2.19, 2.28, 2.29, 2.29, 2.32, 2.37]}, "next_atom_beyond_those_A": 2.75, "Voronoi_volume_A3": 12.2, "from_the_nearest_Si_site_A": 0.1, "Bader_charge_e": -0.62}, "emptiest_Si_site_before_it_was_emptied": {"height_A": 1.96, "neighbours_A": {"Ni": [2.22, 2.24, 2.3, 2.34, 2.38, 2.52], "Si": [2.61, 2.69]}, "next_atom_beyond_those_A": 3.15, "Voronoi_volume_A3": 12.2}, "nearest_atom_to_that_site_now_A": 2.14, "S_to_that_A": 4.42, "over_the_lowest_form_eV": {"r²SCAN": 0.3}}, {"form": "G", "S": {"height_A": 0.96, "neighbours_A": {"Ni": [2.25, 2.25, 2.31, 2.36, 2.38, 2.39], "Si": [2.65, 2.74]}, "next_atom_beyond_those_A": 3.27, "Voronoi_volume_A3": 12.5, "from_the_nearest_Si_site_A": 0.08, "Bader_charge_e": -0.66}, "emptiest_Si_site_before_it_was_emptied": {"height_A": 1.96, "neighbours_A": {"Ni": [2.22, 2.24, 2.3, 2.34, 2.38, 2.52], "Si": [2.61, 2.69]}, "next_atom_beyond_those_A": 3.15, "Voronoi_volume_A3": 12.2}, "nearest_atom_to_that_site_now_A": 2.13, "S_to_that_A": 3.15, "over_the_lowest_form_eV": {"r²SCAN": 0.35}}, {"form": "H", "S": {"height_A": 0.92, "neighbours_A": {"Ni": [2.22, 2.25, 2.31, 2.33, 2.36, 2.38], "Si": [2.68, 2.76]}, "next_atom_beyond_those_A": 3.22, "Voronoi_volume_A3": 12.3, "from_the_nearest_Si_site_A": 0.17, "Bader_charge_e": -0.67}, "emptiest_Si_site_before_it_was_emptied": {"height_A": 0.95, "neighbours_A": {"Ni": [2.31, 2.32, 2.33, 2.34, 2.36, 2.38], "Si": [2.59, 2.61]}, "next_atom_beyond_those_A": 3.15, "Voronoi_volume_A3": 12.4}, "nearest_atom_to_that_site_now_A": 2.28, "S_to_that_A": 3.21, "over_the_lowest_form_eV": {"r²SCAN": 0.52}}], "main_hops": [{"hop": 1, "between_forms": ["A", "D"], "atoms_that_move_A": [["S", 2.28]], "S_at_the_top": {"height_A": 2.51, "neighbours_A": {"Ni": [2.1, 2.12, 2.42, 2.57], "Si": [2.33]}, "next_atom_beyond_those_A": 2.8, "Voronoi_volume_A3": 14.2, "Bader_charge_e": -0.78}, "top_over_its_two_ends_eV": {"r²SCAN": [1.0, 0.94]}, "top_over_the_lowest_form_eV": {"r²SCAN": 1.0}}, {"hop": 2, "between_forms": ["one that isn't listed", "one that isn't listed"], "atoms_that_move_A": [["Si", 0.78]], "Si_at_the_top": {"height_A": 3.9, "neighbours_A": {"Ni": [2.25, 2.26, 2.27, 2.3, 2.3, 2.49]}, "next_atom_beyond_those_A": 2.99, "Voronoi_volume_A3": 13.0, "Bader_charge_e": 0.62}, "top_over_the_lowest_form_eV": {"r²SCAN": 1.33}}, {"hop": 3, "between_forms": ["one that isn't listed", "one that isn't listed"], "atoms_that_move_A": [["Si", 2.44]], "Si_at_the_top": {"height_A": 4.13, "neighbours_A": {"Ni": [2.15, 2.19]}, "next_atom_beyond_those_A": 2.46, "Voronoi_volume_A3": 14.4, "Bader_charge_e": 0.57}, "top_over_the_lowest_form_eV": {"r²SCAN": 1.34}}, {"hop": 4, "between_forms": ["one that isn't listed", "A"], "atoms_that_move_A": [["Si", 2.96]], "Si_at_the_top": {"height_A": 4.5, "neighbours_A": {"Ni": [2.16, 2.17]}, "next_atom_beyond_those_A": 2.41, "Voronoi_volume_A3": 14.4, "Bader_charge_e": 0.55}, "top_over_the_lowest_form_eV": {"r²SCAN": 1.37}}, {"hop": 5, "between_forms": ["one that isn't listed", "E"], "atoms_that_move_A": [["Si", 3.06]], "Si_at_the_top": {"height_A": 1.34, "neighbours_A": {"Ni": [2.1, 2.15, 2.31]}, "next_atom_beyond_those_A": 2.6, "Voronoi_volume_A3": 14.6, "Bader_charge_e": 0.7}, "top_over_the_lowest_form_eV": {"r²SCAN": 1.42}}, {"hop": 6, "between_forms": ["one that isn't listed", "one that isn't listed"], "atoms_that_move_A": [["Si", 2.32]], "Si_at_the_top": {"height_A": 0.32, "neighbours_A": {"Ni": [2.14, 2.18]}, "next_atom_beyond_those_A": 2.43, "Voronoi_volume_A3": 14.5, "Bader_charge_e": 0.55}, "top_over_the_lowest_form_eV": {"r²SCAN": 1.42}}, {"hop": 7, "between_forms": ["B", "E"], "atoms_that_move_A": [["S", 2.5]], "S_at_the_top": {"height_A": 1.83, "neighbours_A": {"Ni": [2.08, 2.14, 2.44, 2.54], "Si": [2.27]}, "next_atom_beyond_those_A": 2.96, "Voronoi_volume_A3": 14.5, "Bader_charge_e": -0.82}, "top_over_its_two_ends_eV": {"r²SCAN": [1.42, 1.25]}, "top_over_the_lowest_form_eV": {"r²SCAN": 1.42}}, {"hop": 8, "between_forms": ["one that isn't listed", "E"], "atoms_that_move_A": [["Si", 3.28]], "Si_at_the_top": {"height_A": 2.61, "neighbours_A": {"Ni": [2.14, 2.17, 2.21, 2.29, 2.72], "Si": [2.37, 2.48]}, "next_atom_beyond_those_A": 3.04, "Voronoi_volume_A3": 12.9, "Bader_charge_e": 0.54}, "top_over_the_lowest_form_eV": {"r²SCAN": 1.44}}, {"hop": 9, "between_forms": ["D", "F"], "atoms_that_move_A": [["Si", 3.13]], "Si_at_the_top": {"height_A": 1.37, "neighbours_A": {"Ni": [2.19, 2.2, 2.22, 2.43, 2.52], "Si": [2.33, 2.44]}, "next_atom_beyond_those_A": 2.76, "Voronoi_volume_A3": 12.7, "Bader_charge_e": 0.46}, "top_over_its_two_ends_eV": {"r²SCAN": [1.39, 1.15]}, "top_over_the_lowest_form_eV": {"r²SCAN": 1.45}}, {"hop": 10, "between_forms": ["G", "H"], "atoms_that_move_A": [["Si", 2.37]], "Si_at_the_top": {"height_A": 1.67, "neighbours_A": {"Ni": [2.13, 2.14]}, "next_atom_beyond_those_A": 2.46, "Voronoi_volume_A3": 14.4, "Bader_charge_e": 0.66}, "top_over_its_two_ends_eV": {"r²SCAN": [1.16, 1.0]}, "top_over_the_lowest_form_eV": {"r²SCAN": 1.51}}], "lowest_route_along_[100]": {"hops_in_a_repeat": 22, "repeat_A": {"[100]": 5.11, "[01-1]": 0.0}, "highest_hop": 9, "migration_barrier_eV": {"r²SCAN": 1.45, "PBEsol": 1.38, "RPBE": 1.33}}, "lowest_route_along_[01-1]": {"hops_in_a_repeat": 38, "repeat_A": {"[100]": 5.11, "[01-1]": 6.5}, "highest_hop": 10, "migration_barrier_eV": {"r²SCAN": 1.51, "PBEsol": 1.38, "RPBE": 1.33}}}], "result": {"in the perfect crystal": {"migration_barrier_eV": {"r²SCAN": 1.47, "PBEsol": 1.56, "RPBE": 1.37}}, "along [100]": {"migration_barrier_eV": {"r²SCAN": 1.45, "PBEsol": 1.38, "RPBE": 1.33}}, "along [01-1]": {"migration_barrier_eV": {"r²SCAN": 1.51, "PBEsol": 1.38, "RPBE": 1.33}}, "segregation_energy_eV_negative_if_bound": {"r²SCAN": -0.28, "PBEsol": -0.3, "RPBE": -0.24}, "easiest_top_over_the_lowest_state_in_the_perfect_crystal_eV": {"r²SCAN": 1.17, "PBEsol": 1.08, "RPBE": 1.09}, "easiest_direction_less_the_perfect_crystal_eV": {"r²SCAN": -0.02, "PBEsol": -0.18, "RPBE": -0.04}, "agreement": "In PBEsol the migration barrier is lower along the boundary. In r²SCAN and RPBE the difference is within 0.05 eV of zero. They span 0.16 eV, or 89% of the largest.", "with_the_segregation_energy_counted": {"about": "That difference plus the segregation energy is the change in the activation energy of the flux that this defect carries, while it's dilute and in equilibrium with the perfect crystal. A strongly bound one soon fills its sites, and then gains less. Another defect may carry more.", "easiest_direction_less_the_perfect_crystal_eV": {"r²SCAN": -0.3, "PBEsol": -0.48, "RPBE": -0.28}, "agreement": "The methods agree on the sign. In r²SCAN, PBEsol and RPBE that flux has a lower activation energy along the boundary. They span 0.20 eV, or 42% of the largest."}, "log10_rates": {"about": "The common logarithm of (kT/h) exp(−E/kT), per second, with that migration barrier as E. The prefactor is assumed, and entropies and correlation are left out, so it may be off by a few powers of ten. It's for a defect that is already there.", "at_100_C": {"easiest direction": {"r²SCAN": -6.7, "PBEsol": -5.7, "RPBE": -5.1, "spread": 1.6}, "perfect crystal": {"r²SCAN": -7.0, "PBEsol": -8.2, "RPBE": -5.6, "spread": 2.6}}, "at_400_C": {"easiest direction": {"r²SCAN": 2.3, "PBEsol": 2.8, "RPBE": 3.2, "spread": 0.9}, "perfect crystal": {"r²SCAN": 2.1, "PBEsol": 1.5, "RPBE": 2.9, "spread": 1.4}}}}, "structures": {"of": "S in place of Si, with one Si vacancy, at the boundary, relaxed in r²SCAN", "cell_A": [[5.111, 6.4961, 0.0], [-5.111, 6.4961, 0.0], [0.0, 0.0, 28.746]], "boundary_at_z_A": 14.37, "symbols": "Ni Ni Ni Ni Ni Ni Ni Ni Si Si Si Si Si Si Si Si Si Si Si Si Si Si Si Si Ni Ni Ni Ni Ni Ni Ni Ni Ni Ni Ni Ni Ni Ni Ni Ni Ni Ni Ni Ni Ni Ni Ni Ni Ni Ni Ni Ni Ni Ni Ni Ni Ni Ni Ni Ni Ni Ni Ni Ni Ni Ni Ni Ni Ni Ni Ni Ni Ni Ni Ni Ni Ni Ni Ni Ni Ni Ni Ni Ni Ni Ni Ni Ni Ni Ni Ni Ni Ni Ni Ni Ni Si Si Si Si Si Si Si Si Si Si Si Si Si Si Si Si Si Si Si Si Si Si Si Si Si Si Si Si Si Si Si Si Si Si Si Si Si Si Si Si Si Si Si Si Si Si Si Si Si Si Si Si Si Si Si Si Si Si Si Si Si Si S", "lowest_form_A": [[1.28, 5.98, 0.0], [3.83, 2.73, 0.0], [3.83, 5.33, 0.0], [1.28, 2.09, 0.0], [1.28, 12.48, 0.0], [3.83, 9.23, 0.0], [3.83, 11.83, 0.0], [1.28, 8.58, 0.0], [4.71, 0.76, 0.95], [0.4, 4.01, 0.95], [2.26, 5.54, 1.96], [2.85, 2.29, 1.96], [4.82, 2.29, 26.79], [0.29, 5.54, 26.79], [2.96, 0.76, 27.8], [2.15, 4.01, 27.8], [4.71, 7.26, 0.95], [0.4, 10.51, 0.95], [2.26, 12.04, 1.96], [2.85, 8.79, 1.96], [4.82, 8.79, 26.79], [0.29, 12.04, 26.79], [2.96, 7.26, 27.8], [2.15, 10.51, 27.8], [1.22, 0.96, 2.69], [3.9, 4.21, 2.69], [3.8, 0.42, 3.07], [1.32, 3.67, 3.07], [3.87, 5.94, 5.61], [1.25, 2.69, 5.6], [3.8, 2.11, 5.95], [1.33, 5.36, 5.91], [1.19, 4.38, 8.43], [3.88, 1.13, 8.45], [1.3, 0.48, 8.77], [3.82, 3.75, 8.74], [1.24, 6.1, 11.29], [3.88, 2.81, 11.28], [3.81, 5.58, 11.75], [1.34, 2.25, 11.65], [3.82, 0.5, 14.33], [1.23, 3.83, 14.25], [1.28, 1.17, 14.36], [3.81, 4.4, 14.3], [3.85, 5.51, 17.02], [1.21, 2.23, 17.09], [1.3, 6.05, 17.41], [3.76, 2.81, 17.41], [1.23, 0.54, 19.95], [3.86, 3.79, 19.95], [1.31, 4.38, 20.28], [3.78, 1.13, 20.29], [3.86, 2.1, 22.81], [1.23, 5.35, 22.81], [3.79, 5.93, 23.15], [1.3, 2.69, 23.15], [3.87, 0.41, 25.67], [1.24, 3.66, 25.67], [1.34, 0.96, 26.05], [3.77, 4.21, 26.05], [1.22, 7.46, 2.69], [3.89, 10.71, 2.69], [3.8, 6.91, 3.07], [1.32, 10.16, 3.07], [3.88, 12.44, 5.59], [1.25, 9.19, 5.6], [3.8, 8.6, 5.93], [1.33, 11.86, 5.94], [1.27, 10.85, 8.45], [3.9, 7.6, 8.45], [1.35, 7.02, 8.78], [3.82, 10.28, 8.79], [1.28, 12.56, 11.28], [3.92, 9.31, 11.31], [3.84, 12.02, 11.69], [1.4, 8.79, 11.7], [3.84, 6.99, 14.38], [1.25, 10.25, 14.36], [1.27, 7.66, 14.34], [3.74, 10.9, 14.56], [3.88, 12.01, 17.07], [1.19, 8.76, 17.04], [1.3, 12.56, 17.44], [3.78, 9.31, 17.42], [1.23, 7.04, 19.94], [3.86, 10.28, 19.94], [1.3, 10.87, 20.28], [3.78, 7.62, 20.28], [3.86, 8.6, 22.81], [1.23, 11.85, 22.81], [3.79, 12.43, 23.15], [1.31, 9.18, 23.15], [3.87, 6.91, 25.67], [1.24, 10.16, 25.67], [1.34, 7.46, 26.05], [3.77, 10.71, 26.05], [0.35, 5.6, 3.84], [4.77, 2.34, 3.86], [2.93, 3.99, 4.81], [2.2, 0.75, 4.8], [4.77, 4.06, 6.71], [0.37, 0.81, 6.71], [2.92, 5.63, 7.72], [2.19, 2.45, 7.71], [4.7, 5.66, 9.63], [0.42, 2.48, 9.54], [2.9, 0.92, 10.51], [4.83, 0.99, 12.38], [2.18, 5.78, 13.38], [2.95, 2.48, 13.37], [0.38, 5.73, 15.3], [4.68, 2.48, 15.29], [2.83, 0.93, 16.31], [2.23, 4.15, 16.24], [4.75, 0.89, 18.2], [0.34, 4.12, 18.19], [2.18, 2.48, 19.16], [2.91, 5.73, 19.13], [0.35, 2.43, 21.06], [4.73, 5.68, 21.06], [2.18, 0.8, 22.03], [2.91, 4.05, 22.03], [0.36, 0.74, 23.95], [4.74, 3.99, 23.95], [2.9, 2.34, 24.9], [2.2, 5.59, 24.9], [0.35, 12.09, 3.86], [4.77, 8.84, 3.85], [2.93, 10.49, 4.8], [2.2, 7.24, 4.8], [4.77, 10.55, 6.7], [0.38, 7.3, 6.71], [2.94, 12.17, 7.68], [2.22, 8.91, 7.69], [4.76, 12.26, 9.55], [0.38, 8.99, 9.6], [2.26, 10.64, 10.52], [2.93, 7.37, 10.54], [0.29, 10.69, 12.37], [4.87, 7.44, 12.44], [2.17, 12.21, 13.41], [2.98, 9.0, 13.45], [0.39, 12.22, 15.3], [4.75, 8.98, 15.31], [2.82, 7.44, 16.31], [2.22, 10.69, 16.35], [4.73, 7.37, 18.2], [0.31, 10.63, 18.2], [2.17, 8.99, 19.14], [2.91, 12.24, 19.16], [0.35, 8.92, 21.06], [4.74, 12.17, 21.06], [2.18, 7.29, 22.03], [2.91, 10.54, 22.03], [0.36, 7.23, 23.95], [4.74, 10.48, 23.95], [2.9, 8.84, 24.9], [2.2, 12.09, 24.9], [0.5, 4.21, 12.15]], "top_of_the_easiest_route_A": [[1.28, 5.98, 0.0], [3.83, 2.73, 0.0], [3.83, 5.33, 0.0], [1.28, 2.09, 0.0], [1.28, 12.48, 0.0], [3.83, 9.23, 0.0], [3.83, 11.83, 0.0], [1.28, 8.58, 0.0], [4.71, 0.76, 0.95], [0.4, 4.01, 0.95], [2.26, 5.54, 1.96], [2.85, 2.29, 1.96], [4.82, 2.29, 26.79], [0.29, 5.54, 26.79], [2.96, 0.76, 27.8], [2.15, 4.01, 27.8], [4.71, 7.26, 0.95], [0.4, 10.51, 0.95], [2.26, 12.04, 1.96], [2.85, 8.79, 1.96], [4.82, 8.79, 26.79], [0.29, 12.04, 26.79], [2.96, 7.26, 27.8], [2.15, 10.51, 27.8], [1.22, 0.96, 2.69], [3.89, 4.21, 2.69], [3.79, 0.41, 3.07], [1.32, 3.66, 3.07], [3.87, 5.94, 5.61], [1.24, 2.68, 5.58], [3.79, 2.1, 5.92], [1.32, 5.36, 5.92], [1.23, 4.37, 8.48], [3.87, 1.11, 8.47], [1.32, 0.55, 8.83], [3.76, 3.8, 8.82], [1.3, 6.0, 11.24], [3.9, 2.73, 11.3], [3.71, 5.48, 11.68], [1.42, 2.15, 11.47], [3.84, 0.51, 14.38], [1.32, 3.82, 14.4], [1.3, 1.21, 14.35], [3.84, 4.44, 14.27], [3.9, 5.55, 17.08], [1.23, 2.31, 17.08], [1.33, 6.11, 17.42], [3.8, 2.85, 17.45], [1.25, 0.57, 19.96], [3.88, 3.82, 19.96], [1.32, 4.41, 20.3], [3.8, 1.16, 20.29], [3.88, 2.12, 22.81], [1.24, 5.37, 22.82], [3.8, 5.95, 23.16], [1.32, 2.7, 23.16], [3.87, 0.42, 25.68], [1.24, 3.67, 25.68], [1.34, 0.96, 26.06], [3.78, 4.21, 26.06], [1.22, 7.46, 2.69], [3.89, 10.71, 2.69], [3.8, 6.91, 3.08], [1.31, 10.16, 3.07], [3.87, 12.43, 5.59], [1.23, 9.19, 5.58], [3.79, 8.61, 5.93], [1.31, 11.84, 5.94], [1.23, 10.89, 8.47], [3.85, 7.61, 8.39], [1.31, 7.02, 8.76], [3.79, 10.29, 8.76], [1.22, 12.52, 11.29], [3.82, 9.29, 11.2], [3.85, 11.94, 11.74], [1.3, 8.76, 11.62], [3.86, 7.1, 14.24], [1.25, 10.3, 14.39], [1.27, 7.69, 14.43], [3.82, 10.89, 14.41], [3.9, 12.06, 17.03], [1.24, 8.8, 17.02], [1.31, 12.6, 17.42], [3.79, 9.34, 17.44], [1.24, 7.07, 19.96], [3.87, 10.32, 19.95], [1.32, 10.89, 20.29], [3.79, 7.65, 20.3], [3.88, 8.62, 22.82], [1.24, 11.86, 22.81], [3.8, 12.45, 23.15], [1.32, 9.2, 23.15], [3.87, 6.91, 25.68], [1.24, 10.16, 25.68], [1.34, 7.46, 26.06], [3.77, 10.71, 26.06], [0.35, 5.59, 3.84], [4.76, 2.35, 3.84], [2.92, 3.99, 4.8], [2.18, 0.73, 4.79], [4.74, 4.04, 6.74], [0.38, 0.8, 6.72], [2.9, 5.66, 7.68], [2.19, 2.42, 7.66], [4.73, 5.78, 9.63], [0.28, 2.44, 9.54], [2.98, 0.73, 10.57], [4.92, 0.81, 12.43], [2.12, 5.77, 13.39], [2.97, 2.46, 13.39], [0.41, 5.73, 15.3], [4.68, 2.53, 15.32], [2.85, 0.98, 16.32], [2.29, 4.22, 16.35], [4.78, 0.92, 18.21], [0.35, 4.19, 18.21], [2.19, 2.52, 19.17], [2.92, 5.77, 19.17], [0.36, 2.46, 21.07], [4.76, 5.7, 21.07], [2.19, 0.82, 22.04], [2.92, 4.07, 22.04], [0.37, 0.75, 23.95], [4.74, 4.0, 23.95], [2.9, 2.35, 24.9], [2.21, 5.6, 24.9], [0.34, 12.08, 3.85], [4.76, 8.84, 3.84], [2.92, 10.48, 4.79], [2.19, 7.24, 4.79], [4.78, 10.54, 6.72], [0.35, 7.3, 6.7], [2.91, 12.18, 7.67], [2.17, 8.93, 7.66], [4.75, 12.2, 9.62], [0.37, 8.98, 9.54], [2.22, 10.66, 10.54], [2.92, 7.35, 10.52], [0.28, 10.72, 12.39], [5.09, 9.24, 13.0], [2.16, 12.26, 13.39], [2.79, 9.02, 13.34], [0.35, 12.28, 15.28], [4.73, 8.97, 15.4], [2.87, 7.44, 16.25], [2.26, 10.73, 16.32], [4.76, 7.42, 18.22], [0.36, 10.66, 18.2], [2.19, 9.01, 19.14], [2.93, 12.26, 19.14], [0.37, 8.95, 21.07], [4.75, 12.2, 21.07], [2.2, 7.31, 22.04], [2.92, 10.56, 22.04], [0.37, 7.25, 23.95], [4.74, 10.5, 23.95], [2.9, 8.84, 24.9], [2.21, 12.09, 24.9], [2.23, 4.04, 10.61]]}, "run_times": ["search for forms and paths on the learned potential PET-MAD (159 atoms): 8,462 s on 16 vCPUs (AMD EPYC).", "r²SCAN relaxations of forms, paths and saddles in the DFT code, 112 runs (95 to 159 atoms): 68 to 2,236 s each on 8 vCPUs (AMD EPYC, Intel Xeon).", "search for forms and paths on the learned potential PET-MAD, 15 runs (95 to 159 atoms): 2 to 1,039 s each on 8 vCPUs (AMD EPYC, Intel Xeon).", "r²SCAN single point, with a search for lower electronic states, in the DFT code, 18 runs (159 atoms): 44 to 57 s each on one H100.", "PBEsol stresses of the perfect crystal, for its lattice, in the DFT code (8 atoms): 54 s on 16 vCPUs (AMD EPYC).", "PBEsol single point, with a search for lower electronic states, in the DFT code, 4 runs (159 atoms): 21 to 26 s each on one H100.", "RPBE stresses of the perfect crystal, for its lattice, in the DFT code (8 atoms): 49 s on 16 vCPUs (AMD EPYC).", "RPBE single point, with a search for lower electronic states, in the DFT code, 5 runs (159 to 160 atoms): 20 to 33 s each on one H100.", "r²SCAN single point, with a search for lower electronic states, in the DFT code (160 atoms): 42 s on one H200.", "PBEsol single point, with a search for lower electronic states, in the DFT code (160 atoms): 29 s on one H200.", "r²SCAN single point, with a search for lower electronic states, in the DFT code, 5 runs (95 to 96 atoms): 357 to 1,185 s each on 8 vCPUs (AMD EPYC, Intel Xeon).", "PBEsol single point, with a search for lower electronic states, in the DFT code, 3 runs (95 to 96 atoms): 172 to 658 s each on 8 vCPUs (AMD EPYC, Intel Xeon).", "RPBE single point, with a search for lower electronic states, in the DFT code, 3 runs (95 to 96 atoms): 156 to 217 s each on 8 vCPUs (AMD EPYC)."]}